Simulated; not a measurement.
{"formula": "Ga7S10", "space_group": "R32", "property": "lattice thermal conductivity", "of": {"temperature_K": 600}, "method": {"name": "the phonons' Boltzmann equation with three-phonon, four-phonon and isotope scattering, and wave-like tunnelling between branches, on forces from r²SCAN", "program": "The DFT code, phono3py 4.13 and FourPhonon 1.3, with our own scripts for the force constants", "known_error": "In our test of r²SCAN near 300 K on 44 crystals that are bonded in three dimensions, it lay typically 13% above single crystals' measured values and 50% above polycrystals', and one in ten was off by a factor of 2."}, "notes": ["The conductivity is a mean over directions, for the perfect lattice as it is at 0 K, whether or not that survives to this temperature.", "The force constants were fitted to the forces in 48 randomly displaced supercells, with Born charges found by perturbation theory with r²SCAN.", "The strongest bonds set the cubic forces' share, which says little of a loosely held atom.", "The carriers' medians are weighted by the heat that each mode carries, and that of the free path needn't be the product of the other two. These medians follow whichever modes still carry the heat, so more scattering can raise them.", "Branches are counted from the lowest at each wavevector.", "The phonons' mesh has 225 wavevectors, and a listed mode's share of the heat is that of all its equivalent wavevectors together. The modes nearest Γ also stand for the longer waves that the mesh misses, so their shares, and those of the lowest frequencies, depend on the mesh.", "Tunnelling between branches is in the conductivity, and is left out of the shares of the heat and of the medians.", "An element's sites are numbered in the order in which the structure lists them.", "Wavevectors q are in the reciprocal axes of the conventional cell.", "The remaining notes are on the crystal's structure and ground state.", "The gap in r²SCAN is typically 20 to 30% too narrow, by our tests."], "structure": {"cell": {"a": 12.852, "c": 16.15}, "sites": [["Ga", "6c", 0, 0, 0.0759], ["Ga", "18f", 0.0073, 0.4177, 0.7498], ["Ga", "18f", 0.0781, 0.1937, 0.2732], ["S", "6c", 0, 0, 0.3257], ["S", "9d", 0.5796, 0, 0], ["S", "9e", 0.1835, 0, 0.5], ["S", "18f", 0.0322, 0.4632, 0.3889], ["S", "18f", 0.0638, 0.8754, 0.1338]], "relaxed_in": "r²SCAN", "starting_structure": "a guess, made by putting other elements into another crystal's structure, and relaxing or resizing it with learned potentials"}, "values": {"conductivity_W_per_m_K": 2.4, "conductivity_by_axis_W_per_m_K": {"a": 2.0, "b": 2.0, "c": 3.2}, "isotopically_pure_conductivity_W_per_m_K": 2.4, "conductivity_in_100_nm_grains_W_per_m_K": 1.4, "conductivity_by_axis_within_one_100_nm_grain_W_per_m_K": {"a": 1.1, "b": 1.1, "c": 2.0}, "frequency_below_which_heat_is_carried_in_100_nm_grains_cm-1": {"50%": 37, "90%": 77}, "percent_of_heat_by_the_lowest_three_branches_in_100_nm_grains": 75, "lattice_thermal_diffusivity_mm2_per_s": 1.4, "isochoric_heat_capacity_MJ_per_m3_K": 1.77, "heat_carriers": {"median_free_path_nm": 86, "median_speed_km_per_s": 2.3, "median_lifetime_ps": 30, "percent_of_heat_capacity_that_carries_half_the_heat": 0.3}, "frequency_below_which_heat_is_carried_cm-1": {"50%": 32, "90%": 61}, "percent_of_heat_by_frequency_cm-1": {"0 to 20": 17, "20 to 30": 30, "30 to 40": 28, "40 to 50": 10, "50 to 60": 5, "60 to 70": 4, "70 to 80": 2, "80 to 90": 1, "over 90": 4}, "percent_of_heat_by_branch": {"1": 29, "2": 30, "3": 27, "4": 3, "5": 2, "6": 1, "7 to 102": 7}, "modes_that_carry_the_most_heat": [{"branch": 3, "at": "q = (1/5, 0, 0)", "equivalent_wavevectors": 6, "frequency_cm-1": 22, "speed_km_per_s": 3.6, "lifetime_ps": 58, "percent_of_heat": 7.9}, {"branch": 2, "at": "q = (1/5, 0, 0)", "equivalent_wavevectors": 6, "frequency_cm-1": 15, "speed_km_per_s": 2.4, "lifetime_ps": 100, "percent_of_heat": 6.3}, {"branch": 1, "at": "q = (1/5, 0, 0)", "equivalent_wavevectors": 6, "frequency_cm-1": 14, "speed_km_per_s": 2.4, "lifetime_ps": 100, "percent_of_heat": 6.2}, {"branch": 3, "at": "q = (0, 0, 1/3)", "equivalent_wavevectors": 2, "frequency_cm-1": 32, "speed_km_per_s": 4.5, "lifetime_ps": 38, "percent_of_heat": 3.8}, {"branch": 1, "at": "q = (0, 1/5, 1/3)", "equivalent_wavevectors": 6, "frequency_cm-1": 21, "speed_km_per_s": 2.3, "lifetime_ps": 63, "percent_of_heat": 3.6}, {"branch": 3, "at": "q = (1/5, 0, 1/3)", "equivalent_wavevectors": 6, "frequency_cm-1": 37, "speed_km_per_s": 3.8, "lifetime_ps": 23, "percent_of_heat": 3.6}, {"branch": 3, "at": "q = (0, 1/5, 1/3)", "equivalent_wavevectors": 6, "frequency_cm-1": 37, "speed_km_per_s": 3.7, "lifetime_ps": 24, "percent_of_heat": 3.5}, {"branch": 2, "at": "q = (0, 1/5, 1/3)", "equivalent_wavevectors": 6, "frequency_cm-1": 24, "speed_km_per_s": 2.5, "lifetime_ps": 48, "percent_of_heat": 3.3}], "heat_capacity_weighted_anharmonic_linewidth_percent_of_frequency": 2.4, "that_linewidth_without_four_phonon_scattering_percent": 1.4, "cubic_forces_at_classical_thermal_displacements_percent_of_harmonic": 24, "four_phonon_percent_of_heat_carrying_phonons_scattering": 12, "tunnelling_percent_of_conductivity": 9}, "ground_state": {"method": "r²SCAN", "program": "dft", "energy_above_hull_meV_per_atom": 5, "magnetic_order": "none"}, "notes_on_the_results": {"notes": ["The conductivity would be 16% higher without four-phonon scattering, and unchanged in the relaxation-time approximation.", "Our own correction for the longest sound waves, which phono3py's mesh samples poorly, gives 18% of the conductivity.", "The grains' walls are taken to scatter every phonon. The conductivity in grains includes 0.22 W/(m K) of tunnelling, which was calculated again with the walls' scattering added to the modes' widths. The values by axis within one grain include tunnelling.", "Tunnelling isn't calculated again for the mean values without four-phonon scattering and with one isotope of each element, but is held at 0.22 W/(m K).", "By the fitted force constants, the lowest optical mode at Γ is 61 cm⁻¹, with 62% of its kinetic energy on Ga (41% on Ga3 and 21% on Ga2) and 38% on S (14% on S4); and the lowest mode of the waves that double the cell, at q = (0, 1/2, 1), is 40 cm⁻¹, with 55% of its kinetic energy on Ga (25% on Ga2 and 22% on Ga3) and 45% on S (13% on S2 and 11% on S4). Under 40 cm⁻¹ the fit can be off by tens of cm⁻¹, and can hide a weak instability. A mode can be low because its atoms are heavy, so these shares needn't show which atom is held most loosely.", "A separate calculation of its harmonic spectrum, by frozen waves, found no imaginary mode at its own wavevectors."]}, "run_times": {"this_property": ["Drawing of randomly displaced supercells: 3 s on 4 vCPUs (Intel Xeon).", "r²SCAN single point, 52 runs: from 13 s (136 atoms, 2 k-points) to 1.7 min (170 atoms, 2×2×2 k-mesh) on 16 vCPUs (AMD EPYC), summing to 25 min.", "r²SCAN DFPT permittivity and Born charges with their ground state (34 atoms, 3×3×3 k-mesh, further k-points of its own for the field's response): 81 s on 16 vCPUs (AMD EPYC).", "phono3py and FourPhonon, phonon Boltzmann transport with three-phonon scattering and randomly sampled four-phonon processes, after a fit of force constants to given forces (34 atoms, 225 three-phonon q-points): 7.3 min on 16 vCPUs (AMD EPYC).", "Together these used 9.0 vCPU-hours."]}}